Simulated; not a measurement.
{"subject": "Segregation of Ta to the Σ5 (310)[001] symmetric tilt boundary of Mo (bcc)", "series": ["Guests at the Σ5 (310)[001] symmetric tilt boundary of Mo (bcc), in which the guest changes", "Ta at the grain boundaries of Mo (bcc), in which the boundary changes", "Ta at the Σ5 (310)[001] symmetric tilt boundary of bcc metals, in which the host changes"], "method": "Plane-wave PAW r²SCAN, at a cutoff of 450 eV, with no spin–orbit coupling, zero-point energy or entropy. The periodic cell has 130 sites and one guest for every 0.78 nm² of the boundary, 9.3 Å from its images. Its size is fixed, and its second boundary, whose atoms are held, is 13.2 Å away. The learned potential PET-MAD proposed forms at the boundary from 19 starts. r²SCAN relaxed 4 of those forms, mostly the likeliest to be lowest. The perfect crystal, in a cell of 128 sites, was searched likewise. The starts had the guest both on sites and in holes, and an atom that it replaces goes to the perfect crystal. A guest beside a vacancy wasn't tried, and a large one may lie lower there. Relaxations ran to 0.015 eV/Å, looser than the program's default, on 5 k-points with a Gaussian smearing of 0.25 eV. Each energy is a single point on 26 k-points, at a smearing of 0.15 eV, with a search for lower electronic states, extrapolated to no smearing. In those the program solves a few k-points and interpolates to the rest, which isn't its default, and the search's trials take a coarser mesh. The other cells' meshes are about as dense. The other methods are such single points on r²SCAN's lowest structures, scaled to their own volume of Mo: PBEsol (300 eV, lengths × 0.9932) and RPBE (300 eV, lengths × 1.008). Neighbours are an element's atoms up to 1.25 times as far as its nearest. A segregation energy is a form's energy less that of the guest's lowest form in the perfect crystal, so a negative one means that the boundary binds it. Whether the guest would dissolve or precipitate isn't tested.", "known_errors": "In our tests on 14 cases in metals, twice the area moved the lowest segregation energy by 0.04 eV on average (6% of the mean size, and at most 0.20 eV), and the change in the work of separation by 0.05 eV on average (5% of the mean size, and at most 0.39 eV). Harder searches on other potentials found a form over 0.05 eV lower, in the bulk or at the boundary, in none of 40 random cases, and on the faces in 1 of 40.", "lab_check": "This sort missed its lab check, of segregation energies in metals. Differences between guests' enthalpies in one metal were off by 0.43 eV, or 139% of their measured size. The median of three of our higher-energy boundaries stood for a polycrystal. Ours is the lowest site's energy at 0 K, while a measurement is made hot, and averages over many sites.", "clean_boundary": {"method": "r²SCAN", "crystal": "bcc", "sigma": 5, "disorientation_deg": 36.87, "energy_J_m2": 1.835, "excess_volume_A": 0.24, "work_of_separation_J_m2": 4.91, "roomiest_hole_radius_A": 2.19, "roomiest_hole_radius_in_the_bulk_A": 1.76, "repeat_in_coincidence_cells": 1, "found_by": "A search of 1,734 trials on interatomic potentials, ranked by the learned PET-MAD, varied the grains' slide, the boundary's number of atoms and its repeat, at the crystal's composition. r²SCAN relaxed the lowest candidates, and this is the lowest of those that ended soundly, or the simplest that ties with it."}, "in_the_perfect_crystal": [{"form": "in place of Mo", "r²SCAN": {"site_without_the_guest": {"neighbours": "14 Mo at a mean 2.91 Å", "Voronoi_volume_A3": 15.6}, "guest_to_neighbours_A": {"Mo": [2.75, 2.75, 2.75, 2.75, 2.75, 2.75, 2.75, 2.75, 3.15, 3.15, 3.15, 3.15, 3.15, 3.15]}, "guest_Voronoi_volume_A3": 15.9, "largest_move_of_the_host_A": 0.02, "guest_Bader_charge_e": 0.61}}], "at_the_boundary": [{"form": "in place of Mo, on the plane (the roomiest site)", "such_places_per_nm2": 6.37, "r²SCAN": {"site_without_the_guest": {"neighbours": "12 Mo at a mean 2.95 Å", "Voronoi_volume_A3": 17.3}, "guest_to_neighbours_A": {"Mo": [2.67, 2.67, 2.7, 2.7, 3.0, 3.0, 3.1, 3.1, 3.15, 3.15, 3.18, 3.18, 3.31, 3.31]}, "guest_Voronoi_volume_A3": 17.8, "largest_move_of_the_host_A": 0.05, "guest_Bader_charge_e": 0.62, "segregation_energy_eV": 0.03}}, {"form": "in place of Mo, 3.1 Å from the plane (the tightest site)", "such_places_per_nm2": 12.74, "r²SCAN": {"site_without_the_guest": {"neighbours": "13 Mo at a mean 2.88 Å", "Voronoi_volume_A3": 15.6}, "guest_to_neighbours_A": {"Mo": [2.67, 2.73, 2.74, 2.74, 2.75, 2.76, 2.77, 2.77, 3.14, 3.15, 3.15, 3.16, 3.17, 3.28]}, "guest_Voronoi_volume_A3": 15.9, "largest_move_of_the_host_A": 0.04, "guest_Bader_charge_e": 0.61, "segregation_energy_eV": 0.08}}, {"form": "in place of Mo, 2.1 Å from the plane", "such_places_per_nm2": 12.74, "r²SCAN": {"site_without_the_guest": {"neighbours": "13 Mo at a mean 2.90 Å", "Voronoi_volume_A3": 16.0}, "guest_to_neighbours_A": {"Mo": [2.68, 2.69, 2.74, 2.75, 2.77, 2.78, 2.79, 2.99, 3.13, 3.15, 3.16, 3.18, 3.18]}, "guest_Voronoi_volume_A3": 16.5, "largest_move_of_the_host_A": 0.07, "guest_Bader_charge_e": 0.54, "segregation_energy_eV": 0.17}}, {"form": "in place of Mo, 1.2 Å from the plane", "such_places_per_nm2": 12.74, "r²SCAN": {"site_without_the_guest": {"neighbours": "11 Mo at a mean 2.87 Å", "Voronoi_volume_A3": 16.4}, "guest_to_neighbours_A": {"Mo": [2.57, 2.68, 2.68, 2.68, 2.78, 2.8, 3.11, 3.12, 3.15, 3.16, 3.17, 3.17]}, "guest_Voronoi_volume_A3": 17.0, "largest_move_of_the_host_A": 0.07, "guest_Bader_charge_e": 0.58, "segregation_energy_eV": 0.2}}], "lowest_form": {"segregation_energy_eV": {"r²SCAN": 0.03, "PBEsol": 0.01, "RPBE": 0.01}, "agreement": "In r²SCAN, PBEsol and RPBE the value is within 0.05 eV of zero."}, "cohesion": {"method": "The cell is parted at the weakest cut that was found for the clean boundary (others may be as weak) by 13 Å of vacuum, with a dipole correction, and relaxed. The change in the work of separation is the guest's energy on the faces less that in its lowest form at the boundary (Rice and Wang's measure), so a positive one strengthens it and a negative one embrittles it. This is ideal brittle parting, with no plasticity, and it matters only as far as the guest gathers there. r²SCAN relaxed 4 of the potential's forms on the faces.", "lab_check": "This sort passed its lab check, of the sign of a guest's effect on cohesion in metals. Most of those measurements are loose, and the size of the change is unchecked.", "with_the_guest_in_its_lowest_form_on_or_just_under_either_face": {"form": "in place of Mo, 1.7 Å beneath the outermost plane of a face", "r²SCAN": {"site_without_the_guest": {"neighbours": "13 Mo at a mean 2.88 Å", "Voronoi_volume_A3": 15.8}, "guest_to_neighbours_A": {"Mo": [2.67, 2.67, 2.77, 2.77, 2.78, 2.78, 2.78, 2.78, 3.09, 3.15, 3.15, 3.16, 3.2]}, "guest_Voronoi_volume_A3": 16.4, "largest_move_of_the_host_A": 0.11, "guest_Bader_charge_e": 0.62, "change_in_work_function_eV": -0.02, "segregation_energy_eV": 0.0}, "change_in_work_of_separation_eV_per_guest": {"r²SCAN": -0.02, "PBEsol": 0.0, "RPBE": -0.01}, "at_this_coverage": {"r²SCAN": {"J_m2": 0.0, "percent_of_the_clean_work": -0.1}}, "agreement": "In r²SCAN, PBEsol and RPBE the value is within 0.05 eV of zero."}, "with_the_guest_left_where_that_cut_finds_it": {"form": "in place of Mo, in the outermost plane of a face", "r²SCAN": {"site_without_the_guest": {"neighbours": "7 Mo at a mean 2.79 Å"}, "guest_to_neighbours_A": {"Mo": [2.63, 2.63, 2.67, 2.67, 3.02, 3.15, 3.15, 3.16]}, "largest_move_of_the_host_A": 0.05, "guest_Bader_charge_e": 0.31, "change_in_work_function_eV": -0.01, "segregation_energy_eV": 0.15}, "change_in_work_of_separation_eV_per_guest": {"r²SCAN": 0.12, "PBEsol": 0.08, "RPBE": 0.13}, "at_this_coverage": {"r²SCAN": {"J_m2": 0.02, "percent_of_the_clean_work": 0.5}}, "agreement": "The methods agree on the sign. In r²SCAN, PBEsol and RPBE it raises the work of this parting, which isn't the easiest. They span 0.05 eV, or 38% of the largest."}}, "structure": {"about": "The lowest form at the boundary, relaxed in r²SCAN, in Å, from the guest outwards. The boundary is normal to z.", "cell": [[7.877, 4.982, 0.0], [-7.877, 4.982, 0.0], [0.0, 0.0, 26.391]], "atoms": "Ta 0.00 0.00 0.00; Mo 1.28 0.93 -2.16; Mo -1.28 0.93 2.16; Mo 1.19 -2.09 -1.22; Mo -1.19 -2.09 1.22; Mo -1.89 0.93 -2.13; Mo 1.89 0.92 2.13; Mo -1.98 -2.06 -1.19; Mo 1.98 -2.06 1.19; Mo 3.15 -0.03 0.01; Mo -3.15 -0.03 -0.01; Mo 0.41 2.91 1.20; Mo -0.41 2.91 -1.20; Mo -0.33 -1.05 -3.12; Mo 0.33 -1.05 3.12; Mo -2.73 2.91 1.20; Mo 2.73 2.91 -1.19; Mo 2.82 -1.06 -3.12; Mo -2.83 -1.06 3.12; Mo -0.33 1.92 -4.13; Mo 0.33 1.92 4.13; Mo -0.32 -4.07 -2.11; Mo 0.32 -4.07 2.11; Mo 3.48 -1.06 3.12; Mo -3.48 -1.06 -3.12; Mo 4.31 -2.06 -1.19; Mo -4.31 -2.07 1.20; Mo 4.42 0.92 -2.11; Mo -4.42 0.92 2.11; Mo 1.24 3.93 -3.12; Mo -1.25 3.93 3.12; Mo 1.25 -0.07 -5.11; Mo -1.25 -0.07 5.12; Mo -1.25 -3.06 4.13; Mo 1.25 -3.06 -4.13; Mo 2.83 1.92 -4.12; Mo -2.83 1.92 4.12; Mo -1.90 -0.07 -5.11; Mo 1.90 -0.07 5.11; Mo 1.90 -3.06 4.12; Mo -1.90 -3.06 -4.12; Mo -5.04 0.92 -2.12; Mo 5.04 0.91 2.12; Mo 3.47 1.92 4.12; Mo -3.48 1.92 -4.12; Mo 6.30 -0.04 0.00; Mo -6.30 -0.04 0.00; Mo -0.33 -2.06 -6.10; Mo 0.32 -2.06 6.10; Mo 4.40 -0.06 -5.10; Mo -4.40 -0.06 5.11; Mo 5.97 -1.05 -3.12; Mo -5.97 -1.05 3.12; Mo 1.25 2.93 -6.10; Mo -1.25 2.93 6.10; Mo 1.90 2.93 6.10; Mo -1.90 2.93 -6.10; Mo 2.82 -2.06 -6.10; Mo -2.83 -2.06 6.10; Mo -0.33 0.93 -7.11; Mo 0.33 0.93 7.11; Mo -5.05 -0.07 -5.10; Mo 5.05 -0.07 5.11; Mo 3.47 -2.05 6.10; Mo -3.48 -2.06 -6.10; Mo 2.82 0.93 -7.11; Mo -2.83 0.93 7.11; Mo 3.48 0.93 7.11; Mo -3.48 0.93 -7.11; Mo 1.25 -1.06 -8.10; Mo -1.25 -1.06 8.10; Mo 1.25 -4.06 -7.11; Mo -1.25 -4.06 7.11; Mo -1.90 -1.06 -8.10; Mo 1.90 -1.06 8.10; Mo -0.33 3.92 -8.10; Mo 0.33 3.92 8.10; Mo 7.55 -0.06 -5.10; Mo -7.55 -0.06 5.11; Mo 4.40 -1.06 -8.10; Mo -4.40 -1.06 8.10; Mo 5.97 0.93 -7.11; Mo -5.98 0.93 7.11; Mo 1.25 1.93 -9.08; Mo -1.25 1.93 9.08; Mo -1.90 1.93 -9.08; Mo 1.90 1.93 9.08; Mo -0.33 -3.05 -9.08; Mo 0.33 -3.05 9.08; Mo -5.05 -1.06 -8.10; Mo 5.05 -1.06 8.10; Mo 2.82 -3.05 -9.08; Mo -2.82 -3.05 9.08; Mo -0.34 -0.08 -10.09; Mo 0.33 -0.08 10.09; Mo 4.40 1.93 -9.08; Mo -4.40 1.93 9.08; Mo 2.81 -0.08 -10.09; Mo -2.82 -0.08 10.09; Mo 3.48 -0.08 10.09; Mo -3.49 -0.08 -10.09; Mo 1.26 -2.05 -11.08; Mo -1.26 -2.05 11.09; Mo -1.89 -2.05 -11.08; Mo 1.89 -2.05 11.09; Mo -0.32 2.94 -11.08; Mo 0.32 2.94 11.09; Mo 5.96 -0.08 -10.09; Mo -5.97 -0.08 10.09; Mo 2.83 2.94 -11.08; Mo -2.83 2.93 11.09; Mo 6.64 -0.08 10.09; Mo -6.64 -0.08 -10.09; Mo 1.15 0.94 -12.00; Mo -1.15 0.94 12.00; Mo 4.41 -2.05 -11.08; Mo -4.41 -2.05 11.09; Mo -2.00 0.94 -12.00; Mo 2.00 0.94 12.00; Mo -0.42 -4.04 -12.00; Mo 0.42 -4.04 12.00; Mo 4.30 0.94 -12.00; Mo -4.30 0.94 12.00; Mo 5.15 0.94 12.00; Mo -5.15 0.94 -12.00; Mo 0.00 -1.10 13.20; Mo 3.15 -1.10 13.20; Mo -3.15 -1.10 13.20; Mo 1.57 3.88 13.20; Mo -1.58 3.88 13.20"}, "run_times": ["relaxations with the learned potential PET-MAD, which propose the guest's sites, 3 runs (128 to 130 atoms): 122 to 264 s each on 16 vCPUs (AMD EPYC).", "r²SCAN relaxation, 11 runs (128 to 130 atoms): 153 to 1,022 s each on 8 vCPUs (AMD EPYC).", "r²SCAN single point, with a search for lower electronic states, in the DFT code, 2 runs (128 to 130 atoms): 340 to 596 s each on 16 vCPUs (AMD EPYC).", "r²SCAN single point, with a search for lower electronic states, in the DFT code, 9 runs (128 to 130 atoms): 33 to 69 s each on one H200.", "PBEsol stresses of the perfect crystal, for its lattice, in the DFT code (1 atoms): 5 s on 16 vCPUs (AMD EPYC).", "PBEsol single point, with a search for lower electronic states, in the DFT code, 4 runs (128 to 130 atoms): 24 to 28 s each on one H200.", "PBEsol single point, with a search for lower electronic states, in the DFT code, 2 runs (128 to 130 atoms): 144 to 279 s each on 16 vCPUs (AMD EPYC).", "RPBE stresses of the perfect crystal, for its lattice, in the DFT code (1 atoms): 4 s on 16 vCPUs (AMD EPYC).", "RPBE single point, with a search for lower electronic states, in the DFT code, 4 runs (128 to 130 atoms): 18 to 29 s each on one H200.", "RPBE single point, with a search for lower electronic states, in the DFT code, 2 runs (128 to 130 atoms): 100 to 261 s each on 16 vCPUs (AMD EPYC).", "r²SCAN relaxation, 5 runs (130 atoms): 15 to 18 s each on one H200.", "PBEsol single point, with a search for lower electronic states, in the DFT code (130 atoms): 27 s on one H100.", "RPBE single point, with a search for lower electronic states, in the DFT code (130 atoms): 32 s on one H100."]}